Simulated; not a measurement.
{"material": "Pm-3m LaSn₃(110) on F-43m GaP(110)", "family": "metals on semiconductors and insulators", "design": {"substrate": "GaP", "film": "LaSn3", "fit": 1}, "method": "One abrupt interface between two stoichiometric slabs in vacuum, at 0 K, with the film strained to the substrate. Indices are on the axes of each space group's standard setting. Each crystal was relaxed beforehand in r²SCAN+rVV10 in VASP. The learned potential PET-MAD ranked its faces and endings, and with D3 chose the arrangement, and but for magnetic metals and some other magnets set the film's thinning and inner displacements and each slab's far face, which DFT holds as they are. r²SCAN+rVV10 in our DFT code (PAW, 480 eV, dipole correction) relaxed up to 6 Å on each side of the interface, and the same atoms of each slab alone, for up to three pairs of endings. The values are those of the pair with the highest work of separation less the cost of its two cuts, which is the potential's less what the bare slabs gain in DFT. Band edges are those of the unstrained bulk crystals in HSE06, plus any spin–orbit shift from r²SCAN in VASP, lined up by the atoms' potentials in each slab's middle, and followed to the interface along any field there.", "check_against_measurements": {"summary": "The barriers were compared with published measurements on 249 pairs, whatever face was measured and with a pair's two barriers related by its measured gap, and were 0.45 eV off for electrons and 0.53 for holes (root mean square), with the largest misses on wide gaps. Their differences between two substrates under one metal beat predicting none, though for electrons only narrowly without the gaps of over 5 eV, but those between two metals on one substrate didn't: they were 0.44 eV off against 0.38, though 70% of those measured at 0.2 eV or more had the right sign. The works were compared with those of 62 pairs, mostly from liquid drops on ceramics or glass and then raised by 28% (the median by which the solid metals' calculated surface energies exceed their liquids' measured surface tensions), and were 0.76 J/m² too high on average, most of all on nitrides, SiC and diamond, and their differences were worse than predicting none (1.04 against 0.54 J/m²). The dipole is unchecked. Where two metals' barriers were calculated to differ by 0.65 eV or more, the measured difference was typically a third of that, so a ranking of metals is the calculation's, and may not hold in real contacts. The 25 electron barriers that were calculated at 0.6 eV or less, with 1.5 eV or more for holes, were 0.5 eV too low on average. About a fifth of the library was added after this comparison: most of its magnets, ordered alloys and semimetals, every crystal of over 24 atoms, and those with Pr, Nd or a noble gas. Eleven electron barriers with those metals, seven of them Cr's, were then 0.77 eV off, or 0.43 without Cr on BN, which was 2.2 eV too low. Three more were stopped unfinished.", "properties": {"electron barrier": {"bar": "missed, with an error in a change of substrate of 0.63 eV, against a bar of 0.40 and 1.31 for predicting no change", "least_change_taken_as_resolved": "0.65 eV"}, "hole barrier": {"bar": "missed, with an error in a change of substrate of 0.80 eV, against a bar of 0.40 and 1.71 for predicting no change", "least_change_taken_as_resolved": "0.8 eV"}}, "failed": {"a barrier's change between two metals on one substrate": "an error of 0.44 eV, against a bar of 0.40 and 0.38 for predicting no change", "work of separation": "an error in a change of 1.04 J/m², against a bar of 0.45 and 0.54 for predicting no change"}}, "known_limit": "Against measurements of liquid metals on crystals with a gap, this method's works of separation did worse than predicting no change. They are those of ideal, clean faces, and can be many times the measured ones, above all on diamond, SiC and nitrides. Our DFT code often warns that a k-mesh, which is shifted off Γ, lacks the crystal's symmetry. For 107 bulk crystals with that warning, the HSE06 gaps were within 0.1 eV of VASP's. Its effect on the slabs is untested.", "warnings": ["Nothing tests how far the two crystals would react in time, or whether this interface could be grown. Other faces, endings or oxygen contents can give very different values."], "caution": "Some of these results are doubtful; see the notes after them.", "substrate": {"formula": "GaP", "space_group": "F-43m", "lattice_lengths_A": [5.434, 5.434, 5.434], "face": "(110)", "cells_in_the_ending": 1, "outer_planes_before_relaxing": "GaP, GaP at 1.9 Å", "on_the_relaxed_bare_face": "each element's outermost atom lies at a depth of 0.0 Å for P and 0.6 Å for Ga", "hse06_gap_eV": 2.21, "r2scan_rvv10_gap_without_spin_orbit_coupling_eV": 1.79, "spin_orbit_coupling_included": true, "bare_ionisation_energy_eV": 5.75, "bare_electron_affinity_eV": 3.53}, "film": {"formula": "LaSn3", "space_group": "Pm-3m", "lattice_lengths_A": [4.781, 4.781, 4.781], "face": "(110)", "cells_in_the_ending": 1, "outer_planes_before_relaxing": "Sn, LaSn at 1.7 Å (the cut goes through a plane of Sn₂, and leaves it partly filled, with Sn)", "on_the_relaxed_bare_face": "each element's outermost atom lies at a depth of 0.0 Å for Sn and 1.6 Å for La", "note": "The lattice lengths are the unstrained crystal's, and the bare levels the strained film's.", "bare_work_function_eV": 4.16}, "fit": "2 cells of LaSn₃(110) on 3 of GaP(110), with [1-10] along [1-1-2], in 62.6 Å² and 92 atoms; the film is strained by −1.6% and −1.6% in the plane and +1.8% along its normal", "values": {"electron_barrier_eV": 1.32, "hole_barrier_eV": 0.89, "work_of_separation_J_per_m2": 1.07, "shortest_distance_across_A": 2.59, "interface_dipole_eV": -0.7}, "standard_errors": {}, "definitions": {"electron_barrier_eV": "The substrate's conduction edge less the Fermi level.", "hole_barrier_eV": "The Fermi level less the substrate's valence edge.", "work_of_separation_J_per_m2": "The energy to part the interface into two relaxed slabs, with the film still strained.", "shortest_distance_across_A": "The shortest distance between an atom of the substrate and one of the film.", "interface_dipole_eV": "How far joining raises the film's levels against the substrate's, from where a common vacuum level puts them."}, "search": ["the learned potential PET-MAD, with D3's dispersion, relaxed 32 placings of 3 pairs of endings, and has a work of separation of 1.11 J/m² for this one", "GaP ends, before relaxing and in one cell of its face, in GaP, GaP at 1.9 Å", "LaSn₃ ends, before relaxing and in one cell of its face, in Sn, LaSn at 1.7 Å (the cut goes through a plane of Sn₂, and leaves it partly filled, with Sn)"], "other_endings": ["in the same DFT with LaSn₃ ending in LaSn, Sn₂ at 1.7 Å, which ranks 0.04 J/m² behind: electron barrier 1.40 eV, hole barrier 0.81 eV, dipole −1.61 eV and work of separation 1.00 J/m², with a bare work function of 3.33 eV for LaSn₃ and Sn–P nearest across (its joined cell's furthest atom, of Sn, moved 1.08 Å)", "in the same DFT with LaSn₃ ending in Sn₂, LaSn at 1.7 Å, which ranks 0.21 J/m² behind: electron barrier 1.05 eV, hole barrier 1.16 eV, dipole −0.36 eV and work of separation 0.84 J/m², with a bare work function of 4.22 eV for LaSn₃ and Sn–P nearest across (its joined cell's furthest atom, of Ga, moved 0.52 Å)"], "bonding": "shortest distance across 2.59 Å (Sn–P, the film's atom first); contacts within 1.17 times their covalent radii and 0.7 Å of both atoms' shortest: Sn–P 3.2 per nm² at 2.59–2.73 Å, Sn–Ga 4.8 per nm² at 2.74–3.04 Å, La–P 3.2 per nm² at 3.05–3.12 Å, La–Ga 1.6 per nm² at 3.46 Å", "structure": {"cell_A": [[3.843, 5.434, 0.0], [-7.685, 5.434, 0.0], [0.0, 0.0, 46.08]], "symbols": "Ga P Ga P Ga P Ga P Ga P Ga P Ga P Ga P Ga P Ga P Ga P Ga P Ga P Ga P Ga P Ga P Ga P Ga P Ga P Ga P Ga P Ga P Ga P Ga P Ga P Ga P Ga P Ga P Ga P Ga P Sn La Sn Sn Sn La Sn Sn Sn La Sn Sn Sn La Sn Sn Sn La Sn Sn Sn La Sn Sn Sn La Sn Sn Sn La Sn Sn", "substrate_atoms": 60, "positions_from_the_learned_potential_A": [[-1.93, 7.77, 7.61], [-3.85, 6.64, 7.01], [-3.84, 5.44, 9.06], [-5.77, 4.08, 9.14], [-1.92, 8.14, 11.07], [-3.84, 6.77, 11.03], [-3.84, 5.43, 12.97], [-1.92, 9.51, 12.97], [-1.92, 8.15, 14.89], [-3.84, 6.79, 14.89], [-3.84, 5.43, 16.81], [-1.92, 9.51, 16.81], [-1.92, 8.15, 18.73], [-3.84, 6.79, 18.73], [-3.83, 5.45, 20.68], [-5.76, 4.1, 20.64], [-1.94, 8.16, 22.53], [-3.84, 6.79, 22.65], [-3.75, 5.34, 24.54], [-5.73, 4.06, 24.5], [-5.77, 7.77, 7.61], [-0.01, 1.2, 7.01], [-0.0, 0.0, 9.06], [1.92, 4.08, 9.14], [-5.76, 8.14, 11.07], [-0.0, 1.34, 11.03], [0.0, 0.0, 12.97], [1.92, 4.08, 12.97], [1.92, 2.72, 14.89], [0.0, 1.36, 14.89], [0.0, 0.0, 16.81], [1.92, 4.08, 16.81], [1.92, 2.72, 18.73], [0.0, 1.36, 18.73], [-7.68, 5.44, 20.65], [1.93, 4.08, 20.64], [-5.74, 8.17, 22.55], [0.02, 1.36, 22.58], [0.08, 0.15, 24.62], [1.91, 4.21, 24.43], [-1.93, 2.34, 7.61], [-0.01, 6.64, 7.01], [-0.0, 5.44, 9.06], [-1.92, 4.08, 9.14], [-1.92, 2.7, 11.07], [-0.0, 6.77, 11.03], [0.0, 5.43, 12.97], [-1.92, 4.08, 12.97], [-1.92, 2.72, 14.89], [0.0, 6.79, 14.89], [0.0, 5.43, 16.81], [-1.92, 4.08, 16.81], [-1.92, 2.72, 18.73], [-0.0, 6.79, 18.73], [-0.01, 5.41, 20.61], [-1.93, 4.05, 20.67], [-1.93, 2.69, 22.61], [-0.03, 6.78, 22.5], [-0.18, 5.37, 24.36], [-1.93, 3.84, 24.65], [2.97, 4.88, 39.07], [-3.83, 7.48, 37.5], [-5.72, 4.82, 38.04], [0.99, 2.08, 35.81], [3.03, 4.95, 36.09], [-5.8, 4.7, 34.2], [-3.86, 7.44, 34.23], [2.86, 4.72, 32.56], [0.94, 2.0, 32.56], [-3.83, 7.42, 30.8], [-5.72, 4.7, 30.85], [0.88, 1.95, 29.33], [2.72, 4.69, 29.17], [-6.0, 4.63, 27.48], [-3.62, 6.82, 26.9], [1.38, 2.42, 26.2], [-0.88, 7.6, 39.07], [0.01, 4.76, 37.5], [-1.88, 2.1, 38.04], [-2.85, 4.8, 35.81], [-0.82, 7.67, 36.09], [-1.96, 1.98, 34.2], [-0.02, 4.72, 34.23], [-0.98, 7.44, 32.56], [-2.9, 4.72, 32.56], [-0.1, 4.7, 30.99], [-1.93, 1.93, 30.78], [-2.86, 4.72, 28.99], [-0.83, 7.5, 29.25], [-1.77, 2.03, 27.27], [0.07, 4.75, 27.65], [-0.94, 7.42, 26.03]], "relaxed_positions_A": [[-1.93, 7.77, 7.61], [-3.85, 6.64, 7.01], [-3.84, 5.44, 9.06], [-5.77, 4.08, 9.14], [-1.92, 8.14, 11.07], [-3.84, 6.77, 11.03], [-3.84, 5.43, 12.97], [-1.92, 9.51, 12.97], [-1.92, 8.15, 14.89], [-3.84, 6.79, 14.89], [-3.84, 5.43, 16.81], [-1.92, 9.51, 16.81], [-1.92, 8.15, 18.73], [-3.84, 6.79, 18.73], [-3.83, 5.45, 20.69], [-5.76, 4.1, 20.64], [-1.92, 8.17, 22.54], [-3.83, 6.79, 22.66], [-3.72, 5.36, 24.59], [-5.72, 4.08, 24.5], [-5.77, 7.77, 7.61], [-0.01, 1.2, 7.01], [-0.0, 0.0, 9.06], [1.92, 4.08, 9.14], [-5.76, 8.14, 11.07], [-0.0, 1.34, 11.03], [0.0, 0.0, 12.97], [1.92, 4.08, 12.97], [1.92, 2.72, 14.89], [0.0, 1.36, 14.89], [0.0, 0.0, 16.81], [1.92, 4.08, 16.81], [1.92, 2.72, 18.73], [0.0, 1.36, 18.73], [-7.67, 5.45, 20.66], [1.94, 4.08, 20.64], [-5.74, 8.18, 22.57], [0.03, 1.36, 22.59], [0.07, 0.16, 24.63], [1.92, 4.21, 24.46], [-1.93, 2.34, 7.61], [-0.01, 6.64, 7.01], [-0.0, 5.44, 9.06], [-1.92, 4.08, 9.14], [-1.92, 2.7, 11.07], [-0.0, 6.77, 11.03], [0.0, 5.43, 12.97], [-1.92, 4.08, 12.97], [-1.92, 2.72, 14.89], [0.0, 6.79, 14.89], [0.0, 5.43, 16.81], [-1.92, 4.08, 16.81], [-1.92, 2.72, 18.73], [0.0, 6.79, 18.73], [-0.01, 5.4, 20.61], [-1.93, 4.05, 20.68], [-1.93, 2.69, 22.62], [-0.02, 6.78, 22.49], [-0.16, 5.37, 24.36], [-1.92, 3.83, 24.68], [2.95, 4.85, 39.15], [-3.86, 7.45, 37.58], [-5.74, 4.79, 38.12], [0.97, 2.05, 35.89], [3.01, 4.92, 36.17], [-5.83, 4.67, 34.28], [-3.88, 7.41, 34.31], [2.84, 4.69, 32.64], [0.92, 1.97, 32.64], [-3.89, 7.38, 30.89], [-5.79, 4.68, 30.91], [0.8, 1.88, 29.34], [2.74, 4.7, 29.22], [-5.95, 4.61, 27.5], [-3.61, 6.92, 26.96], [1.33, 2.42, 26.23], [-0.9, 7.57, 39.15], [-0.01, 4.73, 37.58], [-1.9, 2.07, 38.12], [-2.87, 4.77, 35.89], [-0.84, 7.64, 36.17], [-1.98, 1.95, 34.28], [-0.04, 4.69, 34.31], [-1.0, 7.41, 32.64], [-2.92, 4.69, 32.64], [-0.08, 4.64, 31.05], [-1.95, 1.89, 30.85], [-2.87, 4.76, 29.05], [-0.87, 7.47, 29.34], [-1.85, 2.09, 27.27], [0.03, 4.77, 27.71], [-0.94, 7.42, 26.0]], "largest_force_eV_per_A": 0.028}, "notes_on_the_results": {"warnings": ["The joined cell has rearranged, moving an atom of Sn in LaSn₃ by 3.4 Å, and another search could end elsewhere."]}, "run_times": ["structure search with the learned potential PET-MAD and D3 (92 atoms): 220 s on 16 vCPUs (AMD EPYC).", "r²SCAN+rVV10 potentials and edges of a bulk crystal in our DFT code (2 atoms): 3 s on 16 vCPUs (AMD EPYC).", "HSE06 band edges of a bulk crystal in our DFT code (2 atoms): 8 s on 16 vCPUs (Intel Xeon).", "r²SCAN+rVV10 relaxation of a slab in our DFT code, 7 runs (32 to 92 atoms): 30 to 176 s each on 16 vCPUs (AMD EPYC, Intel Xeon).", "r²SCAN+rVV10 single point of a slab in our DFT code, 7 runs (32 to 92 atoms): 35 to 232 s each on 16 vCPUs (AMD EPYC, Intel Xeon)."]}